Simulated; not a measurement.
{"title": "O dissolved in Ti, between its sites and at its vacancies", "series": ["Light impurities in Ti, at vacancies", "Light impurities in Ti, between the sites", "O in elemental metals, at vacancies", "O in elemental metals, between the sites"], "method": "Plane-wave PAW DFT in VASP 6.6.1, in a neutral periodic cell of the ideal crystal, of fixed size, with no spin–orbit coupling. The supercells have no spin, though PBEsol tested the guest's main structures for a moment. The learned potentials PET-OMat-S 1.0 and PET-MAD-S 1.6 proposed structures and shaped the optimiser's steps, and give none of the values. r²SCAN relaxed them with quicker settings: a coarse 2×2×2 k-mesh, a smearing of 0.2 eV, a cutoff of 400 eV, and softer PAW datasets, some with fewer semicore shells. Those also gave the guest's force constants, by central differences with the host held still. Its final energies are single points at 500 eV, with the recommended or harder datasets, on a 5×5×4 mesh in the coarse mesh's density (Harris's energy), extrapolated from a smearing of 0.1 eV to none. For those each structure was given any symmetry that it had within 0.1 Å, and stretched to those datasets' lattice, which was relaxed at 800 eV. r²SCAN+rVV10, PBEsol and RPBE gave single points at those structures on the coarse mesh, stretched to each one's own lattice (for r²SCAN+rVV10 only to first order, by the pressure), and take r²SCAN's correction for the mesh and its force constants. Each relaxed its own gases and elements.", "search": "Each potential relaxed the guest from starts all over the crystal and within 2.8 Å of each vacancy, and shook the lowest forms. r²SCAN screened the unlike low ones by single points, and relaxed the likeliest. A lower form can be missed, and the guest meets no other defect or guest. Twenty random cases were searched again, harder and from another seed but with the same potentials. They gave no lower interstitial, and one trap that was 0.04 eV lower. ", "definitions": "A solution energy is that of putting one guest atom in the crystal, in the lowest form found, and is positive where that costs energy. It's static unless it has the zero-point energies, of the guest and the gas alone. At a vacancy the guest may take the empty site or lie beside it, and the removed atom joins the host. A binding energy is that gained when an interstitial guest meets a vacancy that is already there. A solubility is the guests per host atom in equilibrium with 1 bar of each named gas, for an ideal gas and guests that don't meet. Above about −2 it only says how far the guest's activity must fall for the solution to be dilute, and any compound that the guest forms with the host would cap it. Values at a temperature count the guest's own harmonic vibrations and its equivalent places, but not the host's vibrations, expansion, melting or changes of phase, which can be worth a decade or two. A relaxation volume is the defect's swelling of the crystal at a fixed shape: the rise in the cell's pressure times its volume, over the bulk modulus for an even scaling of the perfect crystal. A free crystal's can differ much where the crystal is anisotropic or its atoms shift under pressure, and a small one even in sign. The strain energy is roughly what the even swelling would release, and hasn't been taken off.", "known_errors": "The main method was set against measurements of B, C, N or O in metals, few of which are the metals of chips: 4 heats of solution were off by 35% on average (0.32 eV, at worst 0.76, and 1 too high), and their changes between hosts by 29%, with the right sign in 3 of the 3 large ones; 3 heats of solution under −2 eV were off by 3% on average (0.18 eV, at worst 0.25, and 2 too high), and their changes between hosts by 15%, with the right sign in 2 of the 2 large ones; 3 solubilities were off by 1.6 decades on average (at worst 1.6, and 1 too high). That missed our marks for the heats of solution. Any other quantity here is unchecked. In tests, a still finer mesh moved solution and binding energies by up to 0.07 eV (6%) in eight cases, harder datasets at 600 eV by up to 0.04 eV (1%) in six, and a self-consistent density moved five solution energies by up to 0.03 eV (1%). Seventeen metals' vacancies were within 3% of a second program's. The fine mesh's own correction can be 0.6 eV (20 to 60%), so the other methods, which borrow it, aren't wholly independent. The cell's size wasn't tested. Relaxation volumes come from the coarse mesh, and were up to 12% off for five interstitials, and probably about 20% for copper's vacancy, though one doubtful test gave 50%.", "host": {"name": "Ti", "structure": "hexagonal close-packed", "space_group": "P6_3/mmc (194)", "r²SCAN lattice constants, Å": [2.939, 2.939, 4.644], "r²SCAN bulk modulus, under a uniform stretch with no relaxation, GPa": 117, "supercell": "96 sites, about 12 Å or more from their images"}, "forms": {"as an interstitial": {"solution energy, eV": {"from O₂ gas": {"static": {"r²SCAN": -6.05, "r²SCAN+rVV10": -6.19, "PBEsol": -5.84, "RPBE": -5.09}, "with zero-point energies": {"r²SCAN": -6.02, "r²SCAN+rVV10": -6.15, "PBEsol": -5.8, "RPBE": -5.05}}, "from H₂O, leaving H₂": {"static": {"r²SCAN": -3.57, "r²SCAN+rVV10": -3.7, "PBEsol": -3.2, "RPBE": -2.72}, "with zero-point energies": {"r²SCAN": -3.78, "r²SCAN+rVV10": -3.92, "PBEsol": -3.41, "RPBE": -2.93}}}, "agreement": "r²SCAN, r²SCAN+rVV10, PBEsol and RPBE put the static solution energy from O₂ gas from -6.19 to -5.09 eV, a spread of 18% of r²SCAN's value.", "log₁₀ of the solubility in this form": {"under O₂": {"100 °C": {"r²SCAN": 76.8, "r²SCAN+rVV10": 78.6, "PBEsol": 73.8, "RPBE": 63.7}, "400 °C": {"r²SCAN": 40.4, "r²SCAN+rVV10": 41.5, "PBEsol": 38.8, "RPBE": 33.2}, "800 °C": {"r²SCAN": 23.7, "r²SCAN+rVV10": 24.3, "PBEsol": 22.6, "RPBE": 19.1}}, "under H₂O and H₂": {"100 °C": {"r²SCAN": 48.5, "r²SCAN+rVV10": 50.3, "PBEsol": 43.5, "RPBE": 36.9}, "400 °C": {"r²SCAN": 25.9, "r²SCAN+rVV10": 26.9, "PBEsol": 23.1, "RPBE": 19.5}, "800 °C": {"r²SCAN": 15.6, "r²SCAN+rVV10": 16.2, "PBEsol": 13.9, "RPBE": 11.6}}}, "r²SCAN's lowest form": {"form": "The guest lies 2.05 Å from the nearest site, which is one of Ti.", "guest's nearest atoms' distances, Å": {"Ti": [2.08, 2.08, 2.08, 2.08, 2.08, 2.08]}, "guest's Bader charge, e": -1.48, "guest's Bader volume, Å³": 9.5, "quanta of the guest's vibrations, meV": [57, 57, 58], "relaxation volume, Å³": 3.8, "strain energy of the fixed cell, eV": 0.0, "atoms around the guest (x y z from it, Å)": "Ti 0.00 1.70 -1.20; Ti -1.47 -0.85 -1.20; Ti 1.47 -0.85 -1.20; Ti -1.47 0.85 1.20; Ti 1.47 0.85 1.20; Ti 0.00 -1.70 1.20; Ti -2.95 1.71 -1.19; Ti 2.95 1.71 -1.19"}}, "at a vacancy": {"lone vacancy's formation energy, eV": {"r²SCAN": 2.33, "r²SCAN+rVV10": 2.42, "PBEsol": 2.19, "RPBE": 2.05}, "solution energy, with the making of the vacancy, eV": {"from O₂ gas": {"static": {"r²SCAN": -3.7, "r²SCAN+rVV10": -3.73, "PBEsol": -3.58, "RPBE": -3.07}, "with zero-point energies": {"r²SCAN": -3.67, "r²SCAN+rVV10": -3.7, "PBEsol": -3.55, "RPBE": -3.04}}, "from H₂O, leaving H₂": {"static": {"r²SCAN": -1.21, "r²SCAN+rVV10": -1.24, "PBEsol": -0.94, "RPBE": -0.7}, "with zero-point energies": {"r²SCAN": -1.43, "r²SCAN+rVV10": -1.47, "PBEsol": -1.16, "RPBE": -0.91}}}, "binding energy, eV": {"static": {"r²SCAN": -0.03, "r²SCAN+rVV10": -0.04, "PBEsol": -0.06, "RPBE": 0.03}, "with zero-point energies": {"r²SCAN": -0.02, "r²SCAN+rVV10": -0.04, "PBEsol": -0.06, "RPBE": 0.04}}, "agreement": "r²SCAN, r²SCAN+rVV10, PBEsol and RPBE put the static binding energy from -0.06 to 0.03 eV, and differ on its sign.", "note": "The guest is hardly bound, or repelled, at the places tried near that vacancy, and one further off may bind it more.", "log₁₀ of the solubility in this form, with vacancies in equilibrium": {"under O₂": {"100 °C": {"r²SCAN": 45.8, "r²SCAN+rVV10": 46.2, "PBEsol": 44.2, "RPBE": 37.3}, "400 °C": {"r²SCAN": 23.6, "r²SCAN+rVV10": 23.9, "PBEsol": 22.8, "RPBE": 18.9}, "800 °C": {"r²SCAN": 13.4, "r²SCAN+rVV10": 13.6, "PBEsol": 12.9, "RPBE": 10.5}}, "under H₂O and H₂": {"100 °C": {"r²SCAN": 17.5, "r²SCAN+rVV10": 18.0, "PBEsol": 13.8, "RPBE": 10.5}, "400 °C": {"r²SCAN": 9.1, "r²SCAN+rVV10": 9.4, "PBEsol": 7.1, "RPBE": 5.2}, "800 °C": {"r²SCAN": 5.4, "r²SCAN+rVV10": 5.5, "PBEsol": 4.1, "RPBE": 2.9}}}, "in r²SCAN": {"form": "The guest lies 2.0 Å from the nearest site, which is one of Ti. Site with no atom of its own within 0.7 Å: Ti (2.1 Å from the guest).", "guest's nearest atoms' distances, Å": {"Ti": [2.03, 2.03, 2.04, 2.05, 2.05]}, "guest's Bader charge, e": -1.42, "guest's Bader volume, Å³": 11.0, "quanta of the guest's vibrations, meV": [47, 59, 60], "relaxation volume, Å³": -1.1, "strain energy of the fixed cell, eV": 0.0, "atoms around the guest (x y z from it, Å)": "Ti 0.08 -1.72 -1.07; Ti 1.53 0.79 -1.07; Ti -1.43 0.83 -1.19; Ti -1.39 -0.85 1.24; Ti 0.04 1.63 1.24; Ti -2.90 1.67 1.23; Ti -2.90 -1.74 -1.15; Ti 0.05 3.38 -1.15"}}}, "run_times": ["a perfect crystal, relaxed in r²SCAN in VASP, 3 runs (2 atoms): 49 to 251 s each on 32 vCPUs (AMD EPYC, Intel Xeon).", "a perfect crystal, relaxed in PBEsol in VASP, 2 runs (2 atoms): 106 to 151 s each on 32 vCPUs (AMD EPYC).", "a perfect crystal, relaxed in RPBE in VASP, 2 runs (2 atoms): 98 to 138 s each on 32 vCPUs (AMD EPYC, Intel Xeon).", "a perfect crystal, relaxed in r²SCAN+rVV10 in VASP, 2 runs (2 atoms): 206 to 262 s each on 32 vCPUs (AMD EPYC).", "a reference gas, relaxed in r²SCAN in VASP, with its vibrations, 3 runs (2 to 3 atoms): 197 to 478 s each on 16 vCPUs (AMD EPYC).", "a reference gas, relaxed in PBEsol in VASP, with its vibrations, 3 runs (2 to 3 atoms): 195 to 297 s each on 16 vCPUs (AMD EPYC, Intel Xeon).", "a reference gas, relaxed in RPBE in VASP, with its vibrations, 3 runs (2 to 3 atoms): 90 to 297 s each on 16 vCPUs (AMD EPYC, Intel Xeon).", "a reference gas, relaxed in r²SCAN+rVV10 in VASP, with its vibrations, 3 runs (2 to 3 atoms): 550 to 1,077 s each on 16 vCPUs (AMD EPYC).", "single points in r²SCAN and r²SCAN+rVV10 in VASP, with Bader charges by critic2, and r²SCAN's levels on the fine mesh, 5 runs (95 to 97 atoms): 3,574 to 8,627 s each on 32 vCPUs (AMD EPYC, Intel Xeon).", "a PBEsol single point in VASP, on the coarse mesh, 5 runs (95 to 97 atoms): 978 to 1,515 s each on 16 vCPUs (AMD EPYC).", "a RPBE single point in VASP, on the coarse mesh, 5 runs (95 to 97 atoms): 786 to 1,872 s each on 16 vCPUs (AMD EPYC, Intel Xeon).", "a search for forms and paths with the learned potential PET-OMat-S 1.0, which only proposes structures (97 atoms): 486 s on 8 vCPUs (AMD EPYC).", "a search for forms and paths with the learned potential PET-MAD-S 1.6, which only proposes structures (97 atoms): 655 s on 8 vCPUs (AMD EPYC).", "the choice of the next runs, with any further paths from the learned potential PET-OMat-S 1.0, 5 runs: 1 to 2 s each on 4 vCPUs (AMD EPYC, Intel Xeon).", "a r²SCAN single point in VASP, to screen a proposed structure, 14 runs (95 to 97 atoms): 765 to 1,971 s each on 16 vCPUs (AMD EPYC, Intel Xeon).", "a r²SCAN relaxation in VASP, with the guest's force constants, 2 runs (96 to 97 atoms): 3,322 to 4,073 s each on 32 vCPUs (AMD EPYC).", "a r²SCAN search for a saddle in VASP, with the guest's force constants and a descent to its ends, 2 runs (97 atoms): 2,388 to 5,403 s each on 32 vCPUs (AMD EPYC, Intel Xeon).", "PBEsol single points in VASP, with and without spin, 3 runs (96 to 97 atoms): 2,672 to 3,412 s each on 16 vCPUs (AMD EPYC).", "a search for single sites' forms with the learned potential PET-MAD-S 1.6, which only proposes structures (95 atoms): 170 s on 4 vCPUs (AMD EPYC).", "a search for single sites' forms with the learned potential PET-OMat-S 1.0, which only proposes structures (95 atoms): 131 s on 4 vCPUs (AMD EPYC).", "a r²SCAN relaxation in VASP (95 atoms): 1,692 s on 32 vCPUs (AMD EPYC).", "a search for the guest's forms at a vacancy with the learned potential PET-OMat-S 1.0, which only proposes structures (96 atoms): 136 s on 8 vCPUs (AMD EPYC).", "a search for the guest's forms at a vacancy with the learned potential PET-MAD-S 1.6, which only proposes structures (96 atoms): 199 s on 8 vCPUs (AMD EPYC)."]}